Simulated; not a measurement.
{"formula": "La5AlSn2", "space_group": "I4/mcm", "property": "a calculation that gave no result", "of": {"calculation": "magnetocrystalline anisotropy", "settings": {"functional": "r2SCAN", "self-consistent": false}}, "method": {"name": "magnetocrystalline anisotropy, for the crystal as relaxed in r²SCAN", "program": "dft"}, "caution": "The crystal's structure or ground state is in some doubt; see the notes after the results.", "structure": {"cell": {"a": 8.568, "c": 14.2}, "sites": [["La", "4c", 0, 0, 0], ["La", "16l", 0.1727, 0.6727, 0.1535], ["Al", "4a", 0, 0, 0.25], ["Sn", "8h", 0.373, 0.873, 0]], "relaxed_in": "r²SCAN", "starting_structure": "a guess, made by putting other elements into a known structure and scaling its cell"}, "ground_state": {"method": "r²SCAN", "program": "dft", "energy_above_hull_meV_per_atom": 58, "magnetic_order": "ferromagnetic", "kind_of_order_is_decided_in_this_method": false}, "notes_on_the_results": {"notes": ["The anisotropy is not settled, since the spins' response to spin–orbit coupling could not be solved.", "The remaining notes are on the crystal's structure and ground state.", "The magnetic order is undecided, since the lowest states are too close to rank with confidence. DFT often gives a metal weak moments that the real one lacks, so this one's may not be real."]}, "run_times": {"this_calculation": ["r²SCAN single point with force-theorem magnetic anisotropy, stopped by an error (16 atoms, 75 k-points, spin-polarised): 4.7 min on 16 vCPUs (Intel Xeon)."]}}